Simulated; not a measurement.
{"formula": "Lu5Ru2O12", "space_group": "C2/m", "property": "effective masses", "method": {"name": "r²SCAN without spin–orbit coupling or phonons, as the bare bands' conductivity masses, averaged over each edge's carriers at 300 K", "program": "The DFT code and BoltzTraP2 26.3.1", "known_error": "We have no test on magnets or on bands as narrow as its electrons' and holes', whose masses depend strongly on the functional, and whose real carriers often hop as small polarons."}, "notes": ["A carrier's mass is the harmonic mean over directions.", "The distance to the next band is the least at one k-point, among the states within 0.1 eV of the edge.", "The masses are averaged over magnetic domains.", "r²SCAN puts lutetium's filled 4f level too high, so it may form the valence top here or mix into it, where a real crystal's doesn't.", "The moments are held in their order, which a real crystal may have lost at 300 K. Another order, even of nearly the same energy, can halve or double a heavy mass.", "Values are capped at 50 mₑ. A heavier mass is only rough, and the interpolation's noise can make it far too light.", "The remaining notes are on the crystal's structure and ground state.", "r²SCAN can choose the wrong magnetic order, or give one to a crystal that really has none."], "caution": "Some of these results are doubtful; see the notes after them.", "values": {"electron_mass_mₑ": 11, "electron_masses_by_direction_mₑ": {"at 2° from a": 5.3, "along b": 19, "at 2° from the normal to the ab plane": 28}, "electron_density_of_states_mass_mₑ": 9.6, "effective_density_of_conduction_states_at_300_K_per_cm3": 7.4e+20, "distance_to_the_next_conduction_band_of_its_spin_eV": 0.01, "hole_mass_mₑ": 13, "hole_masses_by_direction_mₑ": {"along b": 8.8, "along a": 9.5, "normal to the ab plane": "over 50"}, "hole_density_of_states_mass_mₑ": 9.4, "effective_density_of_valence_states_at_300_K_per_cm3": 7.2e+20, "distance_to_the_next_valence_band_of_its_spin_eV": 0.3}, "structure": {"cell": {"a": 12.175, "b": 5.56, "c": 7.276, "beta": 107.69}, "sites": [["Lu", "2a", 0, 0, 0], ["Lu", "4i", 0.3015, 0, 0.1411], ["Lu", "4i", 0.3128, 0, 0.6732], ["Ru", "4h", 0, 0.2207, 0.5], ["O", "4i", 0.0018, 0, 0.2952], ["O", "4i", 0.4988, 0, 0.3203], ["O", "8j", 0.1524, 0.252, 0.072], ["O", "8j", 0.1669, 0.2515, 0.5865]], "relaxed_in": "r²SCAN", "starting_structure": "a guess, made by putting other elements into another crystal's structure, and relaxing or resizing it with learned potentials"}, "ground_state": {"method": "r²SCAN", "program": "dft", "energy_above_hull_meV_per_atom": 0, "magnetic_order": "antiferromagnetic"}, "notes_on_the_results": {"notes": ["Holes: 8.75 mₑ along b, 9.51 along a and 130 normal to the ab plane, with a harmonic mean of 13.2. Their density-of-states mass, with all bands and valleys, is 9.35 mₑ. At the edge's own wavevector, the next band of its spin lies 0.48 eV lower. Among the states within 0.1 eV of the edge, that vertical distance falls to about 0.30 eV.", "The gap of these bands, 0.39 eV, is well under HSE06's, 1.16, but HSE06 can overstate the gaps of such compounds, so either may be the nearer.", "The real crystal may be a metal, without these band edges.", "The magnetic cell is twice as large as the crystal's primitive cell. That folds the bands, so the next band can be the same one, brought from another wavevector.", "The remaining notes are on the crystal's structure and ground state.", "Without a U, the gap in r²SCAN of a compound with moments on an open d shell can be several times too narrow.", "The ground state leaves out spin–orbit coupling, which is strong on Ru, and can change or remove the moments, and with them the order and any gap."]}, "run_times": {"this_property": ["r²SCAN single point with band energies, 7 runs (38 atoms, 120 k-points, spin-polarised): from 89 s (bands at 62 k-points) to 2.6 min (bands at 160 k-points) on 16 vCPUs (AMD EPYC), summing to 16 min.", "BoltzTraP2, band interpolation and Boltzmann transport (38 atoms, 12 bands, 326 irreducible k-points): 3 s on 4 vCPUs (AMD EPYC).", "Together these used 4.2 vCPU-hours."]}}